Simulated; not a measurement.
{"material": "P6₃/mmc MoS₂(0001) on F-43m BP(111)B", "family": "junctions of semiconductors and insulators", "design": {"substrate": "BP", "film": "MoS2", "fit": 1}, "method": "One abrupt interface between two stoichiometric slabs in vacuum, at 0 K, with the film strained to the substrate. Indices are on the axes of each space group's standard setting. Each crystal was relaxed beforehand in r²SCAN+rVV10 in VASP. The learned potential PET-MAD ranked its faces and endings, and with D3 chose the arrangement, and but for magnetic metals and some other magnets set the film's thinning and inner displacements and each slab's far face, which DFT holds as they are. r²SCAN+rVV10 in our DFT code (PAW, 480 eV, dipole correction) relaxed up to 6 Å on each side of the interface, and the same atoms of each slab alone, for up to three pairs of endings. The values are those of the pair with the highest work of separation less the cost of its two cuts, which is the potential's less what the bare slabs gain in DFT. Band edges are those of the unstrained bulk crystals in HSE06, plus any spin–orbit shift from r²SCAN in VASP, lined up by the atoms' potentials in each slab's middle, and followed to the interface along any field there.", "check_against_measurements": {"summary": "The valence offsets were compared with published measurements on 103 pairs, whatever face was measured, and the conduction offsets on 40, many of them derived from measured gaps. They were 0.91 and 0.93 eV off (root mean square). Half of the valence offsets were within 0.38 eV, but 19 missed by over 1 eV, and the worst by 3.9 eV. Sorted afterwards, those with a face that is said to be made neutral by a partly filled plane, or with a warning of a field, did no better than predicting no change, and those with a gap of over 6 eV were about 1.2 eV off. The work and the dipole are unchecked. About a fifth of the library was added after this comparison: most of its magnets, ordered alloys and semimetals, every crystal of over 24 atoms, and those with Pr, Nd or a noble gas.", "properties": {"valence offset": {"bar": "missed, with a mean error in a change of 0.92 eV, against a bar of 0.35 and 1.76 for predicting no change", "least_change_taken_as_resolved": "0.95 eV"}, "conduction offset": {"bar": "missed, with a mean error in a change of 0.70 eV, against a bar of 0.35 and 1.42 for predicting no change", "least_change_taken_as_resolved": "0.95 eV"}}}, "known_limit": "Our DFT code often warns that a k-mesh, which is shifted off Γ, lacks the crystal's symmetry. For 107 bulk crystals with that warning, the HSE06 gaps were within 0.1 eV of VASP's. Its effect on the slabs is untested.", "warnings": ["Nothing tests how far the two crystals would react in time, or whether this interface could be grown. Other faces, endings or oxygen contents can give very different values."], "caution": "Some of these results are doubtful; see the notes after them.", "substrate": {"formula": "BP", "space_group": "F-43m", "lattice_lengths_A": [4.527, 4.527, 4.527], "face": "(111)B", "cells_in_the_ending": 4, "outer_planes_before_relaxing": "P₃, B₄ at 0.7 Å, P₄ at 2.6 Å", "on_the_relaxed_bare_face": "each element's outermost atom lies at a depth of 0.0 Å for P and 0.8 Å for B", "hse06_gap_eV": 1.95, "r2scan_rvv10_gap_without_spin_orbit_coupling_eV": 1.38, "spin_orbit_coupling_included": false, "bare_ionisation_energy_eV": 6.45, "bare_electron_affinity_eV": 4.5}, "film": {"formula": "MoS2", "space_group": "P6_3/mmc", "lattice_lengths_A": [3.175, 3.175, 12.402], "face": "(0001)", "cells_in_the_ending": 1, "outer_planes_before_relaxing": "S, Mo at 1.6 Å", "on_the_relaxed_bare_face": "each element's outermost atom lies at a depth of 0.0 Å for S and 1.5 Å for Mo", "note": "The lattice lengths are the unstrained crystal's, and the bare levels the strained film's.", "hse06_gap_eV": 1.45, "r2scan_rvv10_gap_without_spin_orbit_coupling_eV": 1.01, "spin_orbit_coupling_included": true, "bare_ionisation_energy_eV": 5.77, "bare_electron_affinity_eV": 4.33}, "fit": "4 cells of MoS₂(0001) on 4 of BP(111)B, with [1-210] along [10-1], in 35.5 Å² and 120 atoms; the film is strained by +0.8% and +0.8% in the plane and +0.1% along its normal", "values": {"valence_offset_eV": 0.36, "conduction_offset_eV": -0.14, "work_of_separation_J_per_m2": 0.46, "shortest_distance_across_A": 3.32, "interface_dipole_eV": -0.32, "alignment": "between types I and II, as the two conduction edges are nearly level"}, "standard_errors": {}, "definitions": {"valence_offset_eV": "The film's valence edge less the substrate's.", "conduction_offset_eV": "The film's conduction edge less the substrate's.", "work_of_separation_J_per_m2": "The energy to part the interface into two relaxed slabs, with the film still strained.", "shortest_distance_across_A": "The shortest distance between an atom of the substrate and one of the film.", "interface_dipole_eV": "How far joining raises the film's levels against the substrate's, from where a common vacuum level puts them."}, "search": ["the learned potential PET-MAD, with D3's dispersion, relaxed 32 placings of 2 pairs of endings, and has a work of separation of 0.37 J/m² for this one", "BP(111)B is made neutral by a partly filled outer plane, and ends, before relaxing and in 4 cells of its face, in P₃, B₄ at 0.7 Å, P₄ at 2.6 Å", "MoS₂ ends, before relaxing and in one cell of its face, in S, Mo at 1.6 Å"], "other_endings": ["in the same DFT with BP ending in B, P₄ at 2.0 Å, B₄ at 2.6 Å, which ranks 0.47 J/m² behind: valence offset −0.38 eV, conduction offset −0.88 eV, dipole −0.33 eV and work of separation 0.00 J/m², with a bare ionisation energy of 5.72 eV for BP and S–B nearest across (its joined cell's furthest atom, of Mo, moved 0.12 Å; less sure, for a field in a slab, next to no gap in the joined cell, states deep in a bare slab's gap and a rearranged bare slab)"], "bonding": "shortest distance across 3.32 Å (S–P, the film's atom first); contacts within 1.17 times their covalent radii and 0.7 Å of both atoms' shortest: none", "structure": {"cell_A": [[6.402, 0.0, 0.0], [-3.201, 5.544, 0.0], [0.0, 0.0, 60.48]], "symbols": "P B B B B P P P P B B B B P P P P B B B B P P P P B B B B P P P P B B B B P P P P B B B B P P P P B B B B P P P P B B B B P P P P B B B B P P P S Mo S S Mo S S Mo S S Mo S S Mo S S Mo S S Mo S S Mo S S Mo S S Mo S S Mo S S Mo S S Mo S S Mo S S Mo S S Mo S", "substrate_atoms": 72, "positions_from_the_learned_potential_A": [[1.6, 4.63, 6.56], [0.17, 3.81, 7.94], [1.61, 0.94, 8.22], [3.04, 3.8, 7.94], [4.81, 0.74, 7.94], [3.22, 1.86, 8.42], [1.61, 4.62, 8.94], [-0.01, 1.87, 8.42], [-1.6, 4.62, 8.41], [1.59, 4.62, 10.79], [3.21, 1.87, 10.52], [-1.59, 4.61, 10.51], [-0.01, 1.84, 10.53], [-1.6, 2.77, 11.19], [-3.17, 5.54, 11.23], [1.6, 2.76, 11.23], [3.18, 0.03, 11.23], [0.0, 0.0, 13.18], [4.8, 2.77, 13.18], [3.2, 0.0, 13.18], [1.6, 2.77, 13.18], [0.0, 3.7, 13.84], [1.6, 0.92, 13.84], [3.2, 3.7, 13.84], [4.8, 0.92, 13.84], [1.6, 0.92, 15.8], [-0.0, 3.7, 15.8], [4.8, 0.92, 15.8], [3.2, 3.7, 15.8], [1.6, 4.62, 16.45], [3.2, 1.85, 16.45], [-1.6, 4.62, 16.45], [0.0, 1.85, 16.45], [3.2, 1.85, 18.41], [1.6, 4.62, 18.41], [-0.0, 1.85, 18.41], [-1.6, 4.62, 18.41], [0.0, 0.0, 19.07], [4.8, 2.77, 19.07], [3.2, 0.0, 19.07], [1.6, 2.77, 19.07], [-1.6, 2.77, 21.03], [-0.0, 0.0, 21.03], [1.6, 2.77, 21.03], [3.2, 0.0, 21.03], [1.6, 0.92, 21.68], [-0.0, 3.7, 21.68], [4.8, 0.92, 21.68], [3.2, 3.7, 21.68], [0.0, 3.7, 23.64], [1.6, 0.92, 23.64], [3.2, 3.7, 23.64], [4.8, 0.92, 23.64], [3.2, 1.85, 24.29], [1.6, 4.62, 24.29], [-0.0, 1.85, 24.29], [-1.6, 4.62, 24.29], [1.6, 4.62, 26.27], [3.2, 1.85, 26.2], [-1.61, 4.62, 26.27], [-0.0, 1.84, 26.27], [4.79, 2.77, 26.91], [3.2, 5.54, 26.92], [1.61, 2.76, 26.91], [3.2, 0.01, 26.91], [3.2, 5.54, 28.87], [4.35, 2.51, 28.78], [3.2, 0.52, 28.78], [2.05, 2.51, 28.78], [1.56, 0.9, 29.67], [3.2, 3.74, 29.66], [4.84, 0.9, 29.66], [4.81, 0.92, 53.92], [-1.59, 2.77, 52.37], [4.81, 0.92, 50.82], [-1.59, 2.77, 47.77], [4.81, 0.92, 46.22], [-1.59, 2.77, 44.67], [4.81, 0.92, 41.56], [-1.59, 2.77, 40.01], [4.81, 0.92, 38.46], [-1.6, 4.62, 35.47], [4.8, 2.76, 33.92], [-1.59, 4.61, 32.37], [0.01, 3.69, 53.92], [0.01, 5.54, 52.37], [0.01, 3.69, 50.82], [0.01, 5.54, 47.77], [0.01, 3.69, 46.22], [0.01, 5.54, 44.67], [0.01, 3.69, 41.56], [0.01, 5.54, 40.01], [0.01, 3.69, 38.46], [3.2, 1.84, 35.47], [0.0, 5.54, 33.92], [3.2, 1.84, 32.38], [1.61, 0.92, 53.92], [1.61, 2.77, 52.37], [1.61, 0.92, 50.82], [1.61, 2.77, 47.77], [1.61, 0.92, 46.22], [1.61, 2.77, 44.67], [1.61, 0.92, 41.56], [1.61, 2.77, 40.01], [1.61, 0.92, 38.46], [1.61, 4.62, 35.46], [1.6, 2.76, 33.92], [1.6, 4.61, 32.37], [3.21, 3.69, 53.92], [-3.19, 5.54, 52.37], [3.21, 3.69, 50.82], [-3.19, 5.54, 47.77], [3.21, 3.69, 46.22], [-3.19, 5.54, 44.67], [3.21, 3.69, 41.56], [-3.19, 5.54, 40.01], [3.21, 3.69, 38.46], [0.0, 1.84, 35.46], [3.2, 5.54, 33.91], [0.0, 1.85, 32.37]], "relaxed_positions_A": [[1.6, 4.63, 6.56], [0.17, 3.81, 7.94], [1.61, 0.94, 8.22], [3.04, 3.8, 7.94], [4.81, 0.74, 7.94], [3.22, 1.86, 8.42], [1.61, 4.62, 8.94], [-0.01, 1.87, 8.42], [-1.6, 4.62, 8.41], [1.59, 4.62, 10.79], [3.21, 1.87, 10.52], [-1.59, 4.61, 10.51], [-0.01, 1.84, 10.53], [-1.6, 2.77, 11.19], [-3.17, 5.54, 11.23], [1.6, 2.76, 11.23], [3.18, 0.03, 11.23], [0.0, 0.0, 13.18], [4.8, 2.77, 13.18], [3.2, 0.0, 13.18], [1.6, 2.77, 13.18], [0.0, 3.7, 13.84], [1.6, 0.92, 13.84], [3.2, 3.7, 13.84], [4.8, 0.92, 13.84], [1.6, 0.92, 15.8], [0.0, 3.7, 15.8], [4.8, 0.92, 15.8], [3.2, 3.7, 15.8], [1.6, 4.62, 16.45], [3.2, 1.85, 16.45], [-1.6, 4.62, 16.45], [0.0, 1.85, 16.45], [3.2, 1.85, 18.41], [1.6, 4.62, 18.41], [0.0, 1.85, 18.41], [-1.6, 4.62, 18.41], [0.0, 0.0, 19.07], [4.8, 2.77, 19.07], [3.2, 0.0, 19.07], [1.6, 2.77, 19.07], [-1.6, 2.77, 21.03], [0.0, 0.0, 21.03], [1.6, 2.77, 21.03], [3.2, 0.0, 21.03], [1.6, 0.92, 21.68], [0.0, 3.7, 21.68], [4.8, 0.92, 21.68], [3.2, 3.7, 21.68], [0.0, 3.7, 23.64], [1.6, 0.92, 23.64], [3.2, 3.7, 23.64], [4.8, 0.92, 23.64], [3.2, 1.85, 24.29], [1.6, 4.62, 24.29], [0.0, 1.85, 24.29], [-1.6, 4.62, 24.29], [1.6, 4.62, 26.26], [3.2, 1.85, 26.24], [-1.6, 4.62, 26.26], [-0.0, 1.85, 26.26], [4.8, 2.77, 26.91], [3.2, 5.54, 26.9], [1.6, 2.77, 26.91], [3.2, -0.0, 26.91], [3.2, 5.54, 28.83], [4.39, 2.54, 28.8], [3.2, 0.47, 28.8], [2.01, 2.53, 28.8], [1.55, 0.9, 29.62], [3.2, 3.75, 29.62], [4.85, 0.9, 29.62], [4.81, 0.92, 54.04], [-1.6, 2.77, 52.49], [4.8, 0.92, 50.94], [-1.6, 2.77, 47.9], [4.81, 0.92, 46.35], [-1.6, 2.77, 44.8], [4.81, 0.92, 41.69], [-1.6, 2.77, 40.14], [4.81, 0.92, 38.59], [-1.6, 4.62, 35.49], [4.8, 2.77, 33.94], [-1.59, 4.62, 32.4], [0.0, 3.69, 54.04], [0.0, 5.54, 52.49], [0.0, 3.69, 50.94], [0.01, 5.54, 47.9], [0.01, 3.69, 46.35], [0.01, 5.54, 44.8], [0.0, 3.69, 41.69], [0.0, 5.54, 40.14], [0.0, 3.69, 38.59], [3.2, 1.85, 35.49], [0.0, 5.55, 33.94], [3.2, 1.85, 32.38], [1.6, 0.92, 54.04], [1.6, 2.77, 52.49], [1.6, 0.92, 50.94], [1.61, 2.77, 47.9], [1.61, 0.92, 46.35], [1.61, 2.77, 44.8], [1.6, 0.92, 41.69], [1.6, 2.77, 40.14], [1.6, 0.92, 38.59], [1.6, 4.62, 35.49], [1.6, 2.77, 33.94], [1.6, 4.62, 32.4], [3.21, 3.69, 54.04], [-3.2, 5.54, 52.49], [3.2, 3.69, 50.94], [-3.2, 5.54, 47.9], [3.21, 3.69, 46.35], [-3.2, 5.54, 44.8], [3.2, 3.69, 41.69], [-3.2, 5.54, 40.14], [3.2, 3.69, 38.59], [0.0, 1.84, 35.49], [3.2, 5.54, 33.93], [0.0, 1.85, 32.4]], "largest_force_eV_per_A": 0.065}, "notes_on_the_results": {"warnings": ["Alone, the slab of BP has states deep in its gap, as a face that isn't fully reconstructed does. Its bare levels, the dipole and the work may therefore be far from a real surface's, and so may the line-up where the crystals hardly bond.", "The joined cell has rearranged, moving an atom of Mo in MoS₂ by 1.9 Å, and another search could end elsewhere.", "Alone, the slab of MoS₂ has rearranged, moving an atom of Mo by 1.8 Å, much as in the joined cell. Its bare levels are that slab's, and the work is measured against it."]}, "run_times": ["structure search with the learned potential PET-MAD and D3 (120 atoms): 297 s on 16 vCPUs (AMD EPYC).", "r²SCAN+rVV10 potentials and edges of a bulk crystal in our DFT code, 2 runs (2 to 6 atoms): 5 to 6 s each on 16 vCPUs (Intel Xeon).", "HSE06 band edges of a bulk crystal in our DFT code, 2 runs (2 to 6 atoms): 6 to 7 s each on 16 vCPUs (AMD EPYC, Intel Xeon).", "r²SCAN+rVV10 relaxation of a slab in our DFT code, 5 runs (48 to 120 atoms): 38 to 377 s each on 16 vCPUs (AMD EPYC, Intel Xeon).", "r²SCAN+rVV10 single point of a slab in our DFT code, 5 runs (48 to 120 atoms): 18 to 138 s each on 16 vCPUs (AMD EPYC, Intel Xeon)."]}